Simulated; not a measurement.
{"material": "P6₃/mmc Nd(0001) on Fm-3m CaO(100)", "family": "metals on semiconductors and insulators", "design": {"substrate": "CaO", "film": "Nd", "fit": 1}, "method": "One abrupt interface between two stoichiometric slabs in vacuum, at 0 K, with the film strained to the substrate. Indices are on the axes of each space group's standard setting. Each crystal was relaxed beforehand in r²SCAN+rVV10 in VASP. The learned potential PET-MAD ranked its faces and endings, and with D3 chose the arrangement, and but for magnetic metals and some other magnets set the film's thinning and inner displacements and each slab's far face, which DFT holds as they are. r²SCAN+rVV10 in our DFT code (PAW, 480 eV, dipole correction) relaxed up to 6 Å on each side of the interface, and the same atoms of each slab alone, for up to three pairs of endings. The values are those of the pair with the highest work of separation less the cost of its two cuts, which is the potential's less what the bare slabs gain in DFT. Band edges are those of the unstrained bulk crystals in HSE06, plus any spin–orbit shift from r²SCAN in VASP, lined up by the atoms' potentials in each slab's middle, and followed to the interface along any field there.", "check_against_measurements": {"summary": "The barriers were compared with published measurements on 249 pairs, whatever face was measured and with a pair's two barriers related by its measured gap, and were 0.45 eV off for electrons and 0.53 for holes (root mean square), with the largest misses on wide gaps. Their differences between two substrates under one metal beat predicting none, though for electrons only narrowly without the gaps of over 5 eV, but those between two metals on one substrate didn't: they were 0.44 eV off against 0.38, though 70% of those measured at 0.2 eV or more had the right sign. The works were compared with those of 62 pairs, mostly from liquid drops on ceramics or glass and then raised by 28% (the median by which the solid metals' calculated surface energies exceed their liquids' measured surface tensions), and were 0.76 J/m² too high on average, most of all on nitrides, SiC and diamond, and their differences were worse than predicting none (1.04 against 0.54 J/m²). The dipole is unchecked. Where two metals' barriers were calculated to differ by 0.65 eV or more, the measured difference was typically a third of that, so a ranking of metals is the calculation's, and may not hold in real contacts. The 25 electron barriers that were calculated at 0.6 eV or less, with 1.5 eV or more for holes, were 0.5 eV too low on average. About a fifth of the library was added after this comparison: most of its magnets, ordered alloys and semimetals, every crystal of over 24 atoms, and those with Pr, Nd or a noble gas. Eleven electron barriers with those metals, seven of them Cr's, were then 0.77 eV off, or 0.43 without Cr on BN, which was 2.2 eV too low. Three more were stopped unfinished.", "properties": {"electron barrier": {"bar": "missed, with an error in a change of substrate of 0.63 eV, against a bar of 0.40 and 1.31 for predicting no change", "least_change_taken_as_resolved": "0.65 eV"}, "hole barrier": {"bar": "missed, with an error in a change of substrate of 0.80 eV, against a bar of 0.40 and 1.71 for predicting no change", "least_change_taken_as_resolved": "0.8 eV"}}, "failed": {"a barrier's change between two metals on one substrate": "an error of 0.44 eV, against a bar of 0.40 and 0.38 for predicting no change", "work of separation": "an error in a change of 1.04 J/m², against a bar of 0.45 and 0.54 for predicting no change"}}, "known_limit": "Against measurements of liquid metals on crystals with a gap, this method's works of separation did worse than predicting no change. They are those of ideal, clean faces, and can be many times the measured ones, above all on diamond, SiC and nitrides. Our DFT code often warns that a k-mesh, which is shifted off Γ, lacks the crystal's symmetry. For 107 bulk crystals with that warning, the HSE06 gaps were within 0.1 eV of VASP's. Its effect on the slabs is untested.", "warnings": ["The 4f electrons of Nd are held in the core, as for a trivalent atom, by pslibrary's PAW files with an added f projector that was set by agreement with VASP.", "Nothing tests how far the two crystals would react in time, or whether this interface could be grown. Other faces, endings or oxygen contents can give very different values."], "caution": "Some of these results are doubtful; see the notes after them.", "substrate": {"formula": "CaO", "space_group": "Fm-3m", "lattice_lengths_A": [4.793, 4.793, 4.793], "face": "(100)", "cells_in_the_ending": 1, "outer_planes_before_relaxing": "CaO, CaO at 2.4 Å", "on_the_relaxed_bare_face": "each element's outermost atom lies at a depth of 0.0 Å for Ca and 0.0 Å for O", "hse06_gap_eV": 5.31, "r2scan_rvv10_gap_without_spin_orbit_coupling_eV": 4.16, "spin_orbit_coupling_included": false, "bare_ionisation_energy_eV": 5.2, "bare_electron_affinity_eV": -0.12}, "film": {"formula": "Nd", "space_group": "P6_3/mmc", "lattice_lengths_A": [3.691, 3.691, 11.843], "face": "(0001)", "cells_in_the_ending": 1, "outer_planes_before_relaxing": "Nd, Nd at 3.0 Å", "note": "The lattice lengths are the unstrained crystal's, and the bare levels the strained film's.", "bare_work_function_eV": 3.39}, "fit": "12 cells of Nd(0001) on 12 of CaO(100), with [1-210] along [01-2], in 137.8 Å² and 240 atoms; the film is strained by +2.1% and −4.6% in the plane and +1.5% along its normal", "values": {"electron_barrier_eV": 1.05, "hole_barrier_eV": 4.26, "work_of_separation_J_per_m2": 0.93, "shortest_distance_across_A": 2.53, "interface_dipole_eV": 2.46}, "standard_errors": {}, "definitions": {"electron_barrier_eV": "The substrate's conduction edge less the Fermi level.", "hole_barrier_eV": "The Fermi level less the substrate's valence edge.", "work_of_separation_J_per_m2": "The energy to part the interface into two relaxed slabs, with the film still strained.", "shortest_distance_across_A": "The shortest distance between an atom of the substrate and one of the film.", "interface_dipole_eV": "How far joining raises the film's levels against the substrate's, from where a common vacuum level puts them."}, "search": ["the learned potential PET-MAD, with D3's dispersion, relaxed 32 placings, and has a work of separation of 1.05 J/m² for this one", "CaO ends, before relaxing and in one cell of its face, in CaO, CaO at 2.4 Å", "Nd ends, before relaxing and in one cell of its face, in Nd, Nd at 3.0 Å", "the potential has no spin, and was given La in place of Nd"], "other_endings": [], "bonding": "shortest distance across 2.53 Å (Nd–O, the film's atom first); contacts within 1.17 times their covalent radii and 0.7 Å of both atoms' shortest: Nd–O 8.7 per nm² at 2.53–2.73 Å", "structure": {"cell_A": [[3.389, 10.168, 0.0], [-13.557, 0.0, 0.0], [0.0, 0.0, 43.2]], "symbols": "Ca O Ca O Ca O Ca O Ca O Ca O Ca O Ca O Ca O Ca O Ca O Ca O Ca O Ca O Ca O Ca O Ca O Ca O Ca O Ca O Ca O Ca O Ca O Ca O Ca O Ca O Ca O Ca O Ca O Ca O Ca O Ca O Ca O Ca O Ca O Ca O Ca O Ca O Ca O Ca O Ca O Ca O Ca O Ca O Ca O Ca O Ca O Ca O Ca O Ca O Ca O Ca O Ca O Ca O Ca O Ca O Ca O Ca O Ca O Ca O Ca O Ca O Ca O Ca O Ca O Ca O Ca O Ca O Ca O Ca O Ca O Ca O Ca O Ca O Ca O Ca O Ca O Ca O Ca O Ca O Ca O Ca O Ca O Ca O Ca O Ca O Ca O Ca O Ca O Ca O Ca O Ca O Ca O Ca O Ca O Ca O Nd Nd Nd Nd Nd Nd Nd Nd Nd Nd Nd Nd Nd Nd Nd Nd Nd Nd Nd Nd Nd Nd Nd Nd Nd Nd Nd Nd Nd Nd Nd Nd Nd Nd Nd Nd Nd Nd Nd Nd Nd Nd Nd Nd Nd Nd Nd Nd", "substrate_atoms": 192, "positions_from_the_learned_potential_A": [[-8.47, 1.69, 7.5], [-6.78, 10.16, 7.53], [-6.78, 10.17, 9.87], [-8.47, 1.69, 9.88], [-8.47, 1.69, 12.26], [-10.17, 0.0, 12.26], [-10.17, 0.0, 14.66], [-8.47, 1.69, 14.66], [-8.47, 1.69, 17.05], [-10.17, 0.0, 17.05], [-10.17, 0.0, 19.45], [-8.47, 1.69, 19.45], [-8.47, 1.7, 21.84], [-10.18, 0.01, 21.89], [-6.78, 10.14, 24.26], [-8.47, 1.7, 24.31], [-8.47, 5.08, 7.5], [-10.17, 3.39, 7.53], [-10.17, 3.39, 9.87], [-8.47, 5.08, 9.88], [-8.47, 5.08, 12.26], [-10.17, 3.39, 12.26], [-10.17, 3.39, 14.66], [-8.47, 5.08, 14.66], [-8.47, 5.08, 17.05], [-10.17, 3.39, 17.05], [-10.17, 3.39, 19.45], [-8.47, 5.08, 19.45], [-8.46, 5.08, 21.82], [-10.17, 3.38, 21.86], [-10.14, 3.41, 24.21], [-8.44, 5.08, 24.22], [-8.47, 8.47, 7.5], [-10.17, 6.78, 7.53], [-10.17, 6.78, 9.87], [-8.47, 8.47, 9.88], [-8.47, 8.47, 12.26], [-10.17, 6.78, 12.26], [-10.17, 6.78, 14.66], [-8.47, 8.47, 14.66], [-8.47, 8.47, 17.05], [-10.17, 6.78, 17.05], [-10.17, 6.78, 19.45], [-8.47, 8.47, 19.45], [-8.48, 8.48, 21.84], [-10.16, 6.79, 21.85], [-10.18, 6.79, 24.18], [-8.51, 8.48, 24.31], [-5.08, 1.69, 7.5], [-3.39, 10.16, 7.53], [-3.39, 10.17, 9.87], [-5.08, 1.69, 9.88], [-5.08, 1.69, 12.26], [-6.78, 0.0, 12.26], [-6.78, 0.0, 14.66], [-5.08, 1.69, 14.66], [-5.08, 1.69, 17.05], [-6.78, 0.0, 17.05], [-6.78, 0.0, 19.45], [-5.08, 1.69, 19.45], [-5.09, 1.69, 21.82], [-6.79, 0.01, 21.86], [-6.8, 0.0, 24.2], [-5.08, 1.68, 24.22], [-5.08, 5.08, 7.5], [-6.78, 3.39, 7.53], [-6.78, 3.39, 9.87], [-5.08, 5.08, 9.88], [-5.08, 5.08, 12.26], [-6.78, 3.39, 12.26], [-6.78, 3.39, 14.66], [-5.08, 5.08, 14.66], [-5.08, 5.08, 17.05], [-6.78, 3.39, 17.05], [-6.78, 3.39, 19.45], [-5.08, 5.08, 19.45], [-5.08, 5.08, 21.82], [-6.78, 3.39, 21.87], [-6.72, 3.4, 24.23], [-5.03, 5.09, 24.21], [-5.08, 8.47, 7.5], [-6.78, 6.78, 7.53], [-6.78, 6.78, 9.87], [-5.08, 8.47, 9.88], [-5.08, 8.47, 12.26], [-6.78, 6.78, 12.26], [-6.78, 6.78, 14.66], [-5.08, 8.47, 14.66], [-5.08, 8.47, 17.05], [-6.78, 6.78, 17.05], [-6.78, 6.78, 19.45], [-5.08, 8.47, 19.45], [-5.1, 8.48, 21.82], [-6.79, 6.78, 21.86], [-6.76, 6.76, 24.21], [-5.11, 8.46, 24.22], [-1.69, 1.69, 7.5], [-0.0, 10.16, 7.53], [0.0, 10.17, 9.87], [-1.7, 1.69, 9.88], [-1.69, 1.69, 12.26], [-3.39, 0.0, 12.26], [-3.39, 0.0, 14.66], [-1.69, 1.69, 14.66], [-1.69, 1.69, 17.05], [-3.39, 0.0, 17.05], [-3.39, 0.0, 19.45], [-1.69, 1.69, 19.45], [-1.69, 1.69, 21.82], [-3.39, 0.0, 21.85], [-3.4, 0.0, 24.2], [-1.69, 1.71, 24.21], [-1.69, 5.08, 7.5], [-3.39, 3.39, 7.53], [-3.39, 3.39, 9.87], [-1.7, 5.08, 9.88], [-1.69, 5.08, 12.26], [-3.39, 3.39, 12.26], [-3.39, 3.39, 14.66], [-1.69, 5.08, 14.66], [-1.69, 5.08, 17.05], [-3.39, 3.39, 17.05], [-3.39, 3.39, 19.45], [-1.69, 5.08, 19.45], [-1.69, 5.08, 21.81], [-3.39, 3.39, 21.84], [-3.38, 3.37, 24.18], [-1.66, 5.07, 24.24], [-1.69, 8.47, 7.5], [-3.39, 6.78, 7.53], [-3.39, 6.78, 9.87], [-1.7, 8.47, 9.88], [-1.69, 8.47, 12.26], [-3.39, 6.78, 12.26], [-3.39, 6.78, 14.66], [-1.69, 8.47, 14.66], [-1.69, 8.47, 17.05], [-3.39, 6.78, 17.05], [-3.39, 6.78, 19.45], [-1.69, 8.47, 19.45], [-1.7, 8.48, 21.81], [-3.39, 6.78, 21.84], [-3.38, 6.79, 24.16], [-1.73, 8.48, 24.2], [-11.86, 1.69, 7.5], [-10.17, 10.16, 7.53], [-10.17, 10.17, 9.87], [-11.86, 1.69, 9.88], [-11.86, 1.69, 12.26], [-13.56, 0.0, 12.26], [-13.56, 0.0, 14.66], [-11.86, 1.69, 14.66], [-11.86, 1.69, 17.05], [-13.56, 0.0, 17.05], [-13.56, 0.0, 19.45], [-11.86, 1.69, 19.45], [-11.86, 1.69, 21.84], [-13.55, 0.0, 21.89], [-0.06, 0.01, 24.27], [-11.86, 1.69, 24.36], [-11.86, 5.08, 7.5], [-0.0, 3.39, 7.53], [0.0, 3.39, 9.87], [1.69, 5.08, 9.88], [1.69, 5.08, 12.26], [0.0, 3.39, 12.26], [0.0, 3.39, 14.66], [1.69, 5.08, 14.66], [-11.86, 5.08, 17.05], [0.0, 3.39, 17.05], [0.0, 3.39, 19.45], [1.69, 5.08, 19.45], [-11.85, 5.08, 21.82], [0.01, 3.38, 21.86], [0.03, 3.4, 24.2], [-11.82, 5.09, 24.19], [1.7, 8.47, 7.5], [-0.0, 6.78, 7.53], [0.0, 6.78, 9.87], [1.69, 8.47, 9.88], [1.69, 8.47, 12.26], [0.0, 6.78, 12.26], [0.0, 6.78, 14.66], [1.69, 8.47, 14.66], [1.69, 8.47, 17.05], [0.0, 6.78, 17.05], [0.0, 6.78, 19.45], [1.69, 8.47, 19.45], [1.69, 8.48, 21.82], [-0.0, 6.78, 21.85], [0.01, 6.78, 24.18], [1.65, 8.47, 24.25], [-2.97, 2.84, 35.7], [-4.57, 1.41, 32.87], [-6.06, 3.93, 29.67], [-4.96, 1.52, 26.94], [0.7, 3.68, 35.7], [-0.89, 2.26, 32.87], [-1.18, 5.84, 29.58], [-1.56, 5.05, 26.79], [-9.18, 4.53, 35.7], [-10.78, 3.11, 32.87], [-11.25, 6.51, 29.88], [-11.5, 5.24, 27.03], [-5.51, 5.38, 35.7], [-7.11, 3.95, 32.87], [-7.72, 6.94, 29.66], [-8.41, 5.12, 26.9], [-1.84, 6.23, 35.7], [-3.44, 4.8, 32.87], [-4.01, 7.17, 29.97], [-4.62, 5.19, 26.99], [1.83, 7.07, 35.7], [0.23, 5.65, 32.87], [-0.42, 9.4, 29.93], [1.36, 8.3, 26.97], [-8.05, 7.92, 35.7], [-9.65, 6.5, 32.87], [3.12, 10.06, 29.73], [-8.64, 8.34, 26.94], [-4.38, 8.77, 35.7], [-5.98, 7.34, 32.87], [-6.82, 10.06, 29.76], [-5.14, 8.27, 27.0], [-0.71, 9.61, 35.7], [-2.31, 8.19, 32.87], [-6.76, 0.45, 29.84], [-1.95, 8.54, 26.91], [-0.43, 0.29, 35.7], [1.36, 9.04, 32.87], [-3.03, 2.77, 29.89], [-1.86, 1.97, 27.1], [-10.31, 1.14, 35.7], [-8.52, 9.88, 32.87], [0.81, 2.93, 29.64], [-11.88, 1.8, 26.9], [-6.64, 1.99, 35.7], [-8.24, 0.56, 32.87], [-9.4, 3.36, 29.92], [-8.46, 1.78, 26.94]], "relaxed_positions_A": [[-8.47, 1.69, 7.5], [-6.78, 10.16, 7.53], [-6.78, 10.17, 9.87], [-8.47, 1.69, 9.88], [-8.47, 1.69, 12.26], [-10.17, 0.0, 12.26], [-10.17, 0.0, 14.66], [-8.47, 1.69, 14.66], [-8.47, 1.69, 17.05], [-10.17, 0.0, 17.05], [-10.17, 0.0, 19.45], [-8.47, 1.69, 19.45], [-8.47, 1.7, 21.84], [-10.17, 0.0, 21.84], [-6.78, 10.18, 24.22], [-8.46, 1.71, 24.25], [-8.47, 5.08, 7.5], [-10.17, 3.39, 7.53], [-10.17, 3.39, 9.87], [-8.47, 5.08, 9.88], [-8.47, 5.08, 12.26], [-10.17, 3.39, 12.26], [-10.17, 3.39, 14.66], [-8.47, 5.08, 14.66], [-8.47, 5.08, 17.05], [-10.17, 3.39, 17.05], [-10.17, 3.39, 19.45], [-8.47, 5.08, 19.45], [-8.47, 5.08, 21.84], [-10.16, 3.39, 21.84], [-10.16, 3.39, 24.2], [-8.46, 5.09, 24.23], [-8.47, 8.47, 7.5], [-10.17, 6.78, 7.53], [-10.17, 6.78, 9.87], [-8.47, 8.47, 9.88], [-8.47, 8.47, 12.26], [-10.17, 6.78, 12.26], [-10.17, 6.78, 14.66], [-8.47, 8.47, 14.66], [-8.47, 8.47, 17.05], [-10.17, 6.78, 17.05], [-10.17, 6.78, 19.45], [-8.47, 8.47, 19.45], [-8.48, 8.48, 21.84], [-10.17, 6.78, 21.83], [-10.18, 6.77, 24.18], [-8.49, 8.48, 24.24], [-5.08, 1.69, 7.5], [-3.39, 10.16, 7.53], [-3.39, 10.17, 9.87], [-5.08, 1.69, 9.88], [-5.08, 1.69, 12.26], [-6.78, 0.0, 12.26], [-6.78, 0.0, 14.66], [-5.08, 1.69, 14.66], [-5.08, 1.69, 17.05], [-6.78, 0.0, 17.05], [-6.78, 0.0, 19.45], [-5.08, 1.69, 19.45], [-5.09, 1.69, 21.84], [-6.78, 0.0, 21.84], [-6.79, 0.01, 24.22], [-5.07, 1.69, 24.23], [-5.08, 5.08, 7.5], [-6.78, 3.39, 7.53], [-6.78, 3.39, 9.87], [-5.08, 5.08, 9.88], [-5.08, 5.08, 12.26], [-6.78, 3.39, 12.26], [-6.78, 3.39, 14.66], [-5.08, 5.08, 14.66], [-5.08, 5.08, 17.05], [-6.78, 3.39, 17.05], [-6.78, 3.39, 19.45], [-5.08, 5.08, 19.45], [-5.08, 5.08, 21.84], [-6.77, 3.39, 21.85], [-6.77, 3.4, 24.22], [-5.06, 5.1, 24.25], [-5.08, 8.47, 7.5], [-6.78, 6.78, 7.53], [-6.78, 6.78, 9.87], [-5.08, 8.47, 9.88], [-5.08, 8.47, 12.26], [-6.78, 6.78, 12.26], [-6.78, 6.78, 14.66], [-5.08, 8.47, 14.66], [-5.08, 8.47, 17.05], [-6.78, 6.78, 17.05], [-6.78, 6.78, 19.45], [-5.08, 8.47, 19.45], [-5.09, 8.48, 21.83], [-6.78, 6.78, 21.83], [-6.78, 6.79, 24.19], [-5.1, 8.49, 24.22], [-1.69, 1.69, 7.5], [-0.0, 10.16, 7.53], [0.0, 10.17, 9.87], [-1.7, 1.69, 9.88], [-1.69, 1.69, 12.26], [-3.39, 0.0, 12.26], [-3.39, 0.0, 14.66], [-1.69, 1.69, 14.66], [-1.69, 1.69, 17.05], [-3.39, 0.0, 17.05], [-3.39, 0.0, 19.45], [-1.69, 1.69, 19.45], [-1.69, 1.69, 21.84], [-3.39, -0.0, 21.84], [-3.39, -0.01, 24.22], [-1.69, 1.68, 24.23], [-1.69, 5.08, 7.5], [-3.39, 3.39, 7.53], [-3.39, 3.39, 9.87], [-1.7, 5.08, 9.88], [-1.69, 5.08, 12.26], [-3.39, 3.39, 12.26], [-3.39, 3.39, 14.66], [-1.69, 5.08, 14.66], [-1.69, 5.08, 17.05], [-3.39, 3.39, 17.05], [-3.39, 3.39, 19.45], [-1.69, 5.08, 19.45], [-1.69, 5.08, 21.83], [-3.39, 3.39, 21.83], [-3.38, 3.37, 24.18], [-1.69, 5.07, 24.24], [-1.69, 8.47, 7.5], [-3.39, 6.78, 7.53], [-3.39, 6.78, 9.87], [-1.7, 8.47, 9.88], [-1.69, 8.47, 12.26], [-3.39, 6.78, 12.26], [-3.39, 6.78, 14.66], [-1.69, 8.47, 14.66], [-1.69, 8.47, 17.05], [-3.39, 6.78, 17.05], [-3.39, 6.78, 19.45], [-1.69, 8.47, 19.45], [-1.7, 8.48, 21.84], [-3.39, 6.78, 21.83], [-3.4, 6.81, 24.17], [-1.71, 8.48, 24.24], [-11.86, 1.69, 7.5], [-10.17, 10.16, 7.53], [-10.17, 10.17, 9.87], [-11.86, 1.69, 9.88], [-11.86, 1.69, 12.26], [-13.56, 0.0, 12.26], [-13.56, 0.0, 14.66], [-11.86, 1.69, 14.66], [-11.86, 1.69, 17.05], [-13.56, 0.0, 17.05], [-13.56, 0.0, 19.45], [-11.86, 1.69, 19.45], [-11.86, 1.69, 21.84], [-13.56, -0.0, 21.84], [-0.02, -0.0, 24.22], [-11.86, 1.69, 24.24], [-11.86, 5.08, 7.5], [-0.0, 3.39, 7.53], [0.0, 3.39, 9.87], [1.69, 5.08, 9.88], [1.69, 5.08, 12.26], [0.0, 3.39, 12.26], [0.0, 3.39, 14.66], [1.69, 5.08, 14.66], [-11.86, 5.08, 17.05], [0.0, 3.39, 17.05], [0.0, 3.39, 19.45], [1.69, 5.08, 19.45], [-11.86, 5.08, 21.83], [-0.0, 3.39, 21.83], [0.02, 3.37, 24.19], [-11.86, 5.07, 24.21], [1.7, 8.47, 7.5], [-0.0, 6.78, 7.53], [0.0, 6.78, 9.87], [1.69, 8.47, 9.88], [1.69, 8.47, 12.26], [0.0, 6.78, 12.26], [0.0, 6.78, 14.66], [1.69, 8.47, 14.66], [1.69, 8.47, 17.05], [0.0, 6.78, 17.05], [0.0, 6.78, 19.45], [1.69, 8.47, 19.45], [1.69, 8.47, 21.84], [-0.0, 6.78, 21.83], [0.0, 6.78, 24.18], [1.68, 8.46, 24.23], [-3.12, 3.43, 35.68], [-4.72, 2.0, 32.85], [-6.18, 3.9, 29.61], [-4.98, 1.72, 26.95], [0.55, 4.28, 35.68], [-1.05, 2.85, 32.85], [-0.97, 6.18, 29.64], [-1.66, 5.03, 26.77], [-9.34, 5.12, 35.68], [-10.93, 3.7, 32.85], [-11.15, 6.63, 29.88], [-11.79, 5.09, 26.91], [-5.66, 5.97, 35.68], [-7.26, 4.55, 32.85], [-7.63, 6.99, 29.85], [-8.47, 5.16, 26.92], [-1.99, 6.82, 35.68], [-3.59, 5.39, 32.85], [-4.03, 7.19, 29.91], [-4.95, 5.18, 26.85], [1.68, 7.66, 35.68], [0.08, 6.24, 32.85], [-0.08, 9.68, 29.67], [1.6, 8.35, 26.91], [-8.21, 8.51, 35.68], [-9.8, 7.09, 32.85], [3.31, 10.0, 29.69], [-8.54, 8.45, 26.85], [-4.53, 9.36, 35.68], [-6.13, 7.93, 32.85], [-6.7, 10.24, 29.78], [-5.19, 8.47, 26.94], [-0.86, 10.21, 35.68], [-2.46, 8.78, 32.85], [-6.61, 0.49, 29.72], [-1.85, 8.43, 26.92], [-0.58, 0.89, 35.68], [1.21, 9.63, 32.85], [-3.05, 3.12, 29.88], [-1.66, 1.72, 26.93], [-10.46, 1.73, 35.68], [-8.67, 10.48, 32.85], [0.59, 3.15, 29.78], [-11.84, 1.7, 26.9], [-6.79, 2.58, 35.68], [-8.39, 1.16, 32.85], [-9.48, 3.45, 29.88], [-8.44, 1.79, 26.93]], "largest_force_eV_per_A": 0.064}, "notes_on_the_results": {"warnings": ["The slab of CaO carries a field, by which its levels are put 0.21 eV lower at the interface than in its middle. The values are less sure for that.", "The joined cell has rearranged, moving an atom of Nd in Nd by 2.4 Å, and another search could end elsewhere.", "In the joined cell, through much of the slab of Nd, some distances between neighbours have changed by about 0.7 Å beyond any strain, so it may no longer have the structure that is named."]}, "run_times": ["structure search with the learned potential PET-MAD and D3 (240 atoms): 365 s on 16 vCPUs (Intel Xeon).", "r²SCAN+rVV10 potentials and edges of a bulk crystal in our DFT code (2 atoms): 4 s on 16 vCPUs (AMD EPYC).", "HSE06 band edges of a bulk crystal in our DFT code (2 atoms): 9 s on 16 vCPUs (AMD EPYC).", "r²SCAN+rVV10 relaxation of a slab in our DFT code, 2 runs (240 atoms): 3,806 to 5,595 s each on 16 vCPUs (AMD EPYC).", "r²SCAN+rVV10 relaxation of a slab in our DFT code, 2 runs (192 to 240 atoms): 123 to 3,722 s each on 16 vCPUs (AMD EPYC).", "r²SCAN+rVV10 single point of a slab in our DFT code (240 atoms): 4,128 s on 60 vCPUs (Intel Xeon).", "r²SCAN+rVV10 single point of a slab in our DFT code (192 atoms): 236 s on 60 vCPUs (Intel Xeon).", "r²SCAN+rVV10 relaxation of a slab in our DFT code (48 atoms): 773 s on 16 vCPUs (Intel Xeon).", "r²SCAN+rVV10 single point of a slab in our DFT code (48 atoms): 347 s on 16 vCPUs (AMD EPYC)."]}